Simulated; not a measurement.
{"material": "amorphous Al₅₃Sr₃₀Si₁₇ oxide", "family": "silicate, aluminate and oxynitride glasses", "design": {"Al": 53, "Mg": 0, "Sr": 30, "La": 0, "Y": 0, "Sc": 0, "Ta": 0, "Ti": 0, "nitrogen": 0}, "nominal_atomic_percent": {"Al": 21.77, "Sr": 12.32, "Si": 6.98, "O": 58.93}, "method": "One small cell of this glass, which a learned potential quenched from the melt. r²SCAN in the DFT code relaxed the atoms without spin, in a cell whose volume the potential had set, and HSE06 was run on the result. A gap lies between a cell's highest filled and lowest empty levels at Γ, so tail and defect states count. The formation energy is from the elements' crystals and O₂ and N₂ molecules, with no correction. The quench is many orders of magnitude faster than any real melt's, and the glass has no hydrogen or pores, so a deposited film may be denser or lighter. This composition may crystallise or unmix when it is really melted.", "check_against_measurements": "None of these values has been checked against measurements.", "atoms_in_the_cell": {"Al": 18, "O": 49, "Si": 6, "Sr": 10}, "shows_crystalline_order": false, "formation_energy_ev_per_atom": -3.177, "r2scan_gap_ev": 4.185, "hse06_gap_ev": 5.232, "relaxation": {"converged": true, "steps": 7, "energy_change_ev": -0.078, "largest_force_left_ev_per_angstrom": 0.039}, "structure_from_the_learned_potential": {"cubic_cell_side_angstrom": 10.54, "positions_angstrom": {"Al": [[8.295, 1.189, 2.603], [1.318, 7.66, 1.39], [10.114, 9.525, 6.132], [9.654, 3.356, 3.995], [8.385, 7.517, 7.926], [5.818, 5.991, 6.153], [9.744, 9.094, 3.0], [4.679, 8.285, 0.813], [2.686, 2.612, 7.74], [5.107, 7.735, 8.39], [10.406, 2.118, 6.585], [8.289, 4.653, 6.068], [2.085, 9.075, 4.212], [3.158, 5.888, 4.845], [1.98, 3.292, 4.759], [4.817, 0.268, 7.803], [6.944, 9.517, 9.5], [4.838, 7.407, 3.655]], "O": [[9.238, 8.915, 4.684], [6.57, 4.442, 5.941], [4.309, 9.122, 7.662], [0.888, 5.94, 1.518], [3.774, 6.68, 8.875], [5.746, 0.89, 6.443], [3.242, 4.116, 8.54], [3.109, 7.599, 4.369], [7.992, 3.448, 9.425], [6.019, 0.425, 9.174], [9.046, 4.951, 4.488], [8.23, 2.085, 1.083], [8.249, 2.358, 3.885], [9.639, 0.567, 6.641], [8.964, 7.945, 1.831], [4.704, 1.251, 2.846], [2.593, 1.278, 1.199], [8.788, 6.017, 7.029], [1.263, 9.15, 5.747], [8.763, 7.171, 9.67], [4.988, 9.227, 3.75], [4.374, 5.491, 3.684], [6.334, 6.807, 7.588], [8.941, 4.728, 1.029], [6.329, 4.022, 1.031], [6.159, 7.077, 4.811], [0.943, 2.444, 7.897], [9.113, 3.298, 6.778], [0.399, 2.57, 4.98], [0.341, 8.498, 0.141], [3.064, 2.835, 6.039], [9.949, 8.315, 7.387], [2.482, 0.128, 3.662], [9.729, 0.197, 2.442], [0.106, 3.552, 2.588], [8.413, 9.669, 10.435], [4.0, 5.743, 6.442], [7.448, 9.063, 7.883], [3.559, 1.289, 8.465], [5.378, 7.182, 1.97], [2.854, 2.83, 3.327], [5.052, 9.952, 1.197], [1.591, 6.079, 7.575], [1.705, 5.018, 4.77], [5.745, 8.252, 9.94], [7.016, 0.056, 2.993], [2.993, 7.784, 0.899], [0.904, 8.436, 2.971], [0.684, 3.745, 0.077]], "Si": [[7.794, 3.557, 0.469], [3.097, 5.578, 7.887], [5.469, 10.329, 2.697], [3.004, 1.321, 2.739], [9.229, 8.289, 0.221], [0.063, 4.53, 1.32]], "Sr": [[5.263, 2.689, 4.881], [7.66, 1.646, 7.828], [0.086, 6.683, 5.479], [1.778, 8.482, 8.297], [7.431, 5.94, 2.657], [10.129, 4.674, 8.705], [6.839, 9.409, 5.472], [3.744, 5.224, 1.346], [4.738, 1.779, 0.113], [0.279, 1.343, 0.492]]}}, "structure_relaxed_by_dft": {"cubic_cell_side_angstrom": 10.54, "positions_angstrom": {"Al": [[8.285, 1.199, 2.632], [1.324, 7.647, 1.394], [10.12, 9.534, 6.108], [9.649, 3.348, 3.99], [8.419, 7.525, 7.933], [5.808, 5.977, 6.177], [9.762, 9.119, 2.995], [4.693, 8.273, 0.835], [2.681, 2.61, 7.725], [5.075, 7.727, 8.389], [10.395, 2.113, 6.577], [8.278, 4.652, 6.066], [2.11, 9.083, 4.209], [3.158, 5.876, 4.827], [1.977, 3.288, 4.747], [4.817, 0.266, 7.778], [6.94, 9.506, 9.492], [4.854, 7.402, 3.675]], "O": [[9.24, 8.893, 4.67], [6.562, 4.431, 5.953], [4.304, 9.124, 7.653], [0.801, 5.96, 1.533], [3.707, 6.703, 8.856], [5.755, 0.889, 6.433], [3.227, 4.114, 8.525], [3.122, 7.597, 4.37], [7.958, 3.447, 9.457], [6.023, 0.415, 9.154], [9.044, 4.946, 4.487], [8.179, 2.097, 1.12], [8.232, 2.363, 3.914], [9.611, 0.566, 6.624], [8.982, 7.975, 1.818], [4.728, 1.248, 2.849], [2.623, 1.301, 1.19], [8.771, 6.039, 7.001], [1.272, 9.177, 5.737], [8.812, 7.163, 9.669], [4.99, 9.221, 3.757], [4.406, 5.494, 3.696], [6.291, 6.774, 7.621], [8.888, 4.719, 1.077], [6.273, 4.019, 1.037], [6.166, 7.074, 4.836], [0.944, 2.414, 7.886], [9.117, 3.31, 6.789], [0.396, 2.571, 4.976], [0.368, 8.51, 0.133], [3.064, 2.836, 6.028], [9.964, 8.322, 7.365], [2.496, 0.134, 3.646], [9.737, 0.228, 2.463], [0.086, 3.516, 2.565], [8.426, 9.666, 10.409], [3.982, 5.739, 6.43], [7.443, 9.036, 7.88], [3.576, 1.301, 8.453], [5.414, 7.175, 1.99], [2.873, 2.829, 3.323], [5.082, 9.943, 1.2], [1.562, 6.056, 7.535], [1.704, 5.014, 4.736], [5.725, 8.243, 9.939], [7.028, 0.039, 3.022], [3.016, 7.735, 0.946], [0.922, 8.458, 2.961], [0.627, 3.769, 0.065]], "Si": [[7.75, 3.559, 0.499], [3.068, 5.576, 7.872], [5.481, 10.326, 2.711], [3.032, 1.328, 2.733], [9.258, 8.303, 0.206], [0.024, 4.539, 1.323]], "Sr": [[5.271, 2.685, 4.875], [7.647, 1.668, 7.822], [0.082, 6.663, 5.472], [1.774, 8.472, 8.252], [7.505, 6.025, 2.674], [10.081, 4.675, 8.701], [6.834, 9.407, 5.482], [3.929, 5.171, 1.371], [4.756, 1.753, 0.082], [0.282, 1.408, 0.569]]}}, "run_times": ["a learned potential's quench at 7 K/ps in LAMMPS, 4 melts to a run, 4 runs (397 to 404 atoms): 3,441 to 3,460 s each on 4 vCPUs (AMD EPYC).", "a learned potential's quench of 6 small cells in LAMMPS (83 atoms): 175 s on 4 vCPUs (AMD EPYC).", "r²SCAN relaxation, 6 runs (80 to 83 atoms): 26 to 61 s each on 16 vCPUs (AMD EPYC, Intel Xeon).", "r²SCAN single point, 6 runs (80 to 83 atoms): 9 to 11 s each on 16 vCPUs (AMD EPYC).", "HSE06 single point, 6 runs (80 to 83 atoms): 20 to 25 s each on 16 vCPUs (AMD EPYC)."]}